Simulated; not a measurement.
{"series": "Competing phases: a (111) superlattice of perovskite SrTiO₃ and SrHfO₃, stress-free", "what_changes": "the number of planes of each", "about": "These values are gathered from the members' own records, and the series may have further members that aren't given here. A pair of members is compared in the methods that have both. The methods disagree on it if two put it in opposite orders, each by more than any stated margin, and it's otherwise too close to tell if one is within that margin. Signs are counted likewise. A percentage is null where the mean size is within the margin. Agreement between methods doesn't show that they're right.", "quantities": [{"quantity": "its energy over the compounds into which it could split, in meV per formula unit", "methods_and_checks": ["DFT in VASP at 0 K, in small ordered cells, from structures that the learned potential PET-MAD proposed. Each functional has its own relaxations, but for HSE06, which is on the r²SCAN+rVV10 structures. For such cells it has no check against measurements."], "members": [{"member": "3 and 1", "r²SCAN+rVV10": 54.9, "PBEsol": 56.2, "LDA": 59.6, "HSE06": 57.8}, {"member": "1 and 1", "r²SCAN+rVV10": 61.8, "PBEsol": 64.7, "LDA": 68.6, "HSE06": 59.4}, {"member": "2 and 2", "r²SCAN+rVV10": 79.3, "PBEsol": 78.8, "LDA": 83.6, "HSE06": 82.5}, {"member": "1 and 3", "r²SCAN+rVV10": 54.0, "PBEsol": 53.8, "LDA": 56.9, "HSE06": 54.3}], "agreement": {"margin": 1.5, "all methods": {"on_each_member's_sign": {"agree": 4, "disagree": 0}, "on_each_pair's_order": {"agree": 5, "disagree": 0, "too_close_to_tell": 1}}, "PBEsol against r²SCAN+rVV10": {"on_each_member's_sign": {"agree": 4, "disagree": 0}, "on_each_pair's_order": {"agree": 5, "disagree": 0, "too_close_to_tell": 1}, "mean_difference": 0.875, "mean_absolute_difference_as_percent_of_the_mean_size": 2.0, "mean_absolute_difference_in_changes_between_members_as_percent_of_their_mean_size": 14.1}, "LDA against r²SCAN+rVV10": {"on_each_member's_sign": {"agree": 4, "disagree": 0}, "on_each_pair's_order": {"agree": 5, "disagree": 0, "too_close_to_tell": 1}, "mean_difference": 4.67, "mean_absolute_difference_as_percent_of_the_mean_size": 7.5, "mean_absolute_difference_in_changes_between_members_as_percent_of_their_mean_size": 14.6}, "HSE06 against r²SCAN+rVV10": {"on_each_member's_sign": {"agree": 4, "disagree": 0}, "on_each_pair's_order": {"agree": 5, "disagree": 0, "too_close_to_tell": 1}, "mean_difference": 1.0, "mean_absolute_difference_as_percent_of_the_mean_size": 3.5, "mean_absolute_difference_in_changes_between_members_as_percent_of_their_mean_size": 23.4}}}]}